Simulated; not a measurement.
{"property": "segregation of a dopant, solute or vacancy to a planar fault", "host": "Cu", "host_structure": "fcc", "fault": "top of the slip by 1/2[1 -1 0] on (1 1 0)", "guest": "Pt on a site of Cu", "series": ["Guests on sites of Cu at the top of the slip by 1/2[1 -1 0] on (1 1 0) in fcc Cu"], "definition": "A segregation energy is that of the cell with the guest at a site, less that with it at the reference, 10.8 Å from the fault's middle. A negative one means that the fault binds the guest. The crystal has slipped by 0.50 of the vector, where its energy is highest, so a negative one lowers the barrier to slip.", "method": "r²SCAN, with plane waves and PAW, in a fixed periodic cell of 136 sites, in which the faults lie 22 Å apart and the guest 8.8 Å from its images. The learned potential PET-MAD, which knows no charge, relaxed 15 starts, with the guest or its neighbours pushed off each site. r²SCAN relaxed every atom, from each ideal site, keeping each start's symmetry, with each atomic plane's centre held sideways. The plane waves faded out smoothly about a cutoff of 570 eV, with Gaussian smearing of 0.2 eV, and energies are taken to zero width. It was relaxed on 4×4×1 k-points, and its energy is on 7×7×2. The DFT code's search for lower electronic states ran on each final structure, on the coarser mesh, and included magnetic ones. PBEsol and RPBE repeated the main sites as single points on r²SCAN's structures, at 360 and 360 eV. The structures were scaled by 0.997 for PBEsol and 1.027 for RPBE, which brings the pure host to that functional's own volume. There is no spin–orbit coupling, and no vibration or temperature. Neighbours are listed out to 3.08 Å, or to 1.22 times the nearest one's distance if that is more.", "known_errors": "These segregation energies haven't been checked against measurements. Wider or longer cells, or denser k-meshes, moved the energies of ten substitutional solutes in nonmagnetic elemental metals by 0.005 eV (5%) on average, and at most by 0.02. Larger cells weren't tried in compounds. A search with three times the starts and no symmetry changed one of 13 cases drawn at random, none of them an interstitial, by over 0.01 eV. That was Ni in TiN, by 0.06, which can leave its site in several directions. A metal's expansion is an estimate, corrected by the finer mesh's stress and a guessed stiffness, and can differ by 0.05 Å from its relaxed structure's.", "segregation_energy_on_the_site_nearest_the_fault's_middle_eV": {"r2SCAN": 0.158, "PBEsol": 0.176, "RPBE": 0.161}, "agreement": "The methods agree on the sign. They span 0.018, or 11% of their mean size.", "lowest_site_near_the_fault": {"height_ang": -3.21, "segregation_energy_eV": {"r2SCAN": 0.004, "PBEsol": 0.003, "RPBE": 0.005}}, "sites": [{"height_ang": -0.75, "segregation_energy_eV": {"r2SCAN": 0.158, "PBEsol": 0.176, "RPBE": 0.161}, "r2SCAN": {"without_the_guest": {"neighbours_ang": "2 Cu at 2.328, 1 Cu at 2.465, 4 Cu at 2.476, 2 Cu at 2.528, 2 Cu at 2.932", "bader_charge_e": -0.02}, "neighbours_ang": "2 Cu at 2.423, 4 Cu at 2.562, 3 Cu at 2.594, 2 Cu at 2.853", "move_off_the_site_ang": 0.1, "bader_charge_e": -0.69, "segregation_on_the_coarser_mesh_eV": 0.157}}, {"height_ang": -1.9, "segregation_energy_eV": {"r2SCAN": 0.018, "PBEsol": 0.017, "RPBE": 0.023}, "r2SCAN": {"without_the_guest": {"neighbours_ang": "4 Cu at 2.476, 2 Cu at 2.528, 4 Cu at 2.551, 1 Cu at 2.557, 2 Cu at 2.932", "bader_charge_e": 0.01}, "neighbours_ang": "4 Cu at 2.539, 2 Cu at 2.571, 4 Cu at 2.604, 1 Cu at 2.621, 2 Cu at 2.878", "move_off_the_site_ang": 0.05, "bader_charge_e": -0.73, "segregation_on_the_coarser_mesh_eV": 0.018}}, {"height_ang": -3.21, "segregation_energy_eV": {"r2SCAN": 0.004, "PBEsol": 0.003, "RPBE": 0.005}, "r2SCAN": {"without_the_guest": {"neighbours_ang": "1 Cu at 2.465, 1 Cu at 2.514, 4 Cu at 2.520, 2 Cu at 2.528, 4 Cu at 2.551", "bader_charge_e": 0.0}, "neighbours_ang": "1 Cu at 2.545, 4 Cu at 2.567, 3 Cu at 2.574, 4 Cu at 2.588", "move_off_the_site_ang": 0.01, "bader_charge_e": -0.74, "segregation_on_the_coarser_mesh_eV": -0.002}}, {"height_ang": -9.52, "segregation_energy_eV": {"r2SCAN": 0.016}, "r2SCAN": {"without_the_guest": {"neighbours_ang": "12 Cu at 2.529", "bader_charge_e": 0.0}, "neighbours_ang": "10 Cu at 2.573, 2 Cu at 2.581", "move_off_the_site_ang": 0.0, "bader_charge_e": -0.74, "segregation_on_the_coarser_mesh_eV": 0.008}}, {"height_ang": 10.78, "role": "the reference", "stands_at_eV": 0.0, "r2SCAN": {"without_the_guest": {"neighbours_ang": "12 Cu at 2.529", "bader_charge_e": 0.0}, "neighbours_ang": "10 Cu at 2.573, 2 Cu at 2.581", "move_off_the_site_ang": 0.0, "bader_charge_e": -0.74}}], "relaxation_volume_at_the_reference_from_the_cell's_pressure_r2SCAN_ang3": 4.8, "clean_fault_r2SCAN": {"energy_mJ_per_m2": 772, "expansion_along_the_normal_ang": 0.07, "volume_for_each_site_ang3": 11.47}, "perfect_crystal_r2SCAN": {"space_group": "Fm-3m (225)", "unstrained_cell_to_which_the_indices_refer": {"a_ang": 3.576, "b_ang": 3.576, "c_ang": 3.576, "alpha": 90.0, "beta": 90.0, "gamma": 90.0}, "bulk_modulus_at_fixed_shape_and_sites_GPa": 162}, "structures_r2SCAN": {"about": "The atoms are those nearest the guest, in Å from it, with z along the fault's normal.", "cell_ang": [[5.057, -7.151, 0.0], [5.057, 7.151, 0.0], [0.0, -1.788, 21.56]], "at_a_height_of_-0.75_ang": ["Pt 0.000 0.000 0.000", "Cu 0.000 -1.897 1.505", "Cu 0.000 1.898 1.505", "Cu -1.286 -1.797 -1.296", "Cu 1.286 -1.797 -1.296", "Cu 1.286 1.800 -1.295", "Cu -1.286 1.800 -1.295", "Cu 0.000 0.002 -2.591", "Cu 2.593 0.002 -0.110", "Cu -2.593 0.002 -0.110", "Cu 1.249 0.001 2.564", "Cu -1.249 0.001 2.564", "Cu -2.508 -1.788 1.399", "Cu 2.508 -1.788 1.399", "Cu 2.507 1.792 1.398", "Cu -2.507 1.792 1.398", "Cu 0.000 -3.558 -0.125", "Cu 0.000 3.563 -0.122", "Cu 2.541 0.002 -2.582", "Cu -2.541 0.002 -2.582", "Cu 0.000 -1.799 3.909", "Cu 0.000 1.802 3.909", "Cu 2.528 3.578 -0.101", "Cu -2.528 3.578 -0.101", "Cu 3.801 1.803 -1.271", "Cu -3.801 1.803 -1.271", "Cu 0.000 -3.569 -2.588", "Cu 0.000 3.573 -2.586", "Cu -1.268 -1.785 -3.831", "Cu 1.268 -1.785 -3.831"], "at_the_reference": ["Pt 0.000 0.000 0.000", "Cu 1.285 -1.817 1.293", "Cu 1.285 -1.817 -1.292", "Cu 1.285 1.817 1.292", "Cu 1.285 1.817 -1.293", "Cu 2.573 0.000 0.000", "Cu -1.285 -1.817 1.293", "Cu -1.285 -1.817 -1.292", "Cu -2.573 0.000 0.000", "Cu -1.285 1.817 1.292", "Cu -1.285 1.817 -1.293", "Cu 0.000 0.000 -2.581", "Cu 0.000 0.000 2.581", "Cu 0.000 3.578 0.000", "Cu 0.000 -3.578 0.000", "Cu 2.535 0.000 -2.540", "Cu 2.535 0.000 2.540", "Cu -2.535 0.000 -2.540", "Cu -2.535 0.000 2.540", "Cu -2.528 -3.576 0.000", "Cu -2.528 3.576 0.000", "Cu 3.798 -1.794 1.272", "Cu 3.798 1.794 -1.272", "Cu -3.798 -1.794 1.272", "Cu -3.798 1.794 -1.272", "Cu 0.000 -3.580 2.544", "Cu 0.000 3.580 -2.544", "Cu 0.000 3.580 2.544", "Cu 0.000 -3.580 -2.544", "Cu 1.267 -1.790 -3.812"]}, "run_times": ["r²SCAN relaxation of the perfect crystal, in the DFT code (1 atoms): 12 s on 8 vCPUs (AMD EPYC).", "r²SCAN single points of the perfect crystal, in the DFT code (17 atoms): 338 s on 8 vCPUs (AMD EPYC).", "r²SCAN relaxations and single points along a slip, in the DFT code (17 atoms): 1,095 s on 16 vCPUs (AMD EPYC).", "a search of a guest's sites and forms on the learned potential PET-MAD (136 atoms): 82 s on 16 vCPUs (AMD EPYC).", "r²SCAN runs of the wide cell without a guest, in the DFT code, 2 runs (136 atoms): 355 to 1,100 s each on 16 vCPUs (AMD EPYC 9755, Intel Xeon).", "r²SCAN relaxation and single point of a guest at one site, in the DFT code, 5 runs (136 atoms): 1,479 to 3,811 s each on 16 vCPUs (AMD EPYC, AMD EPYC 9755, Intel Xeon, Intel Xeon 6975P-C).", "PBEsol search for the perfect crystal's volume, in the DFT code (1 atoms): 4 s on 8 vCPUs (AMD EPYC).", "PBEsol single points on r²SCAN's structures, in the DFT code, 4 runs (136 atoms): 487 to 991 s each on 16 vCPUs (AMD EPYC, Intel Xeon, Intel Xeon 6975P-C).", "RPBE search for the perfect crystal's volume, in the DFT code (1 atoms): 6 s on 8 vCPUs (AMD EPYC).", "RPBE single points on r²SCAN's structures, in the DFT code, 4 runs (136 atoms): 467 to 929 s each on 16 vCPUs (Intel Xeon, Intel Xeon 6975P-C)."]}